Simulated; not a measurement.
{"formula": "NaRh2(P2O7)2", "space_group": "P-1", "property": "plasma frequency and Fermi velocity", "method": {"name": "r²SCAN", "program": "The DFT code and BoltzTraP2 26.3.1", "known_error": "In our tests on 28 metals, its plasma frequencies missed the measured ones by 13% in the median and were mostly too high, most of all in the magnets Fe and FeSn, at 1.7 and 2.6 times the measured."}, "notes": ["BoltzTraP2 interpolated the bands from 1236 irreducible k-points. The sums over the Fermi surface are at 300 K, without spin–orbit coupling. The plasma frequency is Drude's, unscreened. All electrons are taken to have one mean free path λ, which isn't calculated. Correlations that make electrons heavier are left out.", "These are the figures of the magnetic order that is given, and can change much with that order.", "The remaining notes are on the crystal's structure and ground state.", "Without a U, r²SCAN can turn an insulating oxide or halide with moments into a metal.", "r²SCAN can give a metal moments that are too large, or that the real one lacks, and can choose the wrong order."], "caution": "The crystal's structure or ground state is in some doubt; see the notes after the results.", "values": {"plasma_frequency_eV": 0.73, "rms_fermi_velocity_1e5_m_per_s": 0.87, "resistivity_times_mean_free_path_1e-16_ohm_m2": 88.3, "lowest_plasma_frequency_eV": 0.46, "highest_plasma_frequency_eV": 0.95, "resistivity_times_mean_free_path_along_best_axis_1e-16_ohm_m2": 57.0, "resistivity_times_mean_free_path_along_worst_axis_1e-16_ohm_m2": 177, "spin_polarisation_of_current_percent": -100}, "structure": {"cell": {"a": 4.752, "b": 6.963, "c": 7.859, "alpha": 91, "beta": 91.58, "gamma": 107.01}, "sites": [["Na", "1a", 0, 0, 0], ["Rh", "1b", 0, 0, 0.5], ["Rh", "1e", 0.5, 0.5, 0], ["P", "2i", 0.0429, 0.6318, 0.7588], ["P", "2i", 0.384, 0.7611, 0.3052], ["O", "2i", 0.1059, 0.3358, 0.0767], ["O", "2i", 0.1312, 0.8216, 0.6593], ["O", "2i", 0.1851, 0.5408, 0.3514], ["O", "2i", 0.1905, 0.9029, 0.3036], ["O", "2i", 0.3174, 0.566, 0.7899], ["O", "2i", 0.3782, 0.2034, 0.5556], ["O", "2i", 0.4897, 0.7559, 0.1227]], "relaxed_in": "r²SCAN", "starting_structure": "a guess, made by putting other elements into another crystal's structure, and relaxing or resizing it with learned potentials"}, "ground_state": {"method": "r²SCAN", "program": "dft", "energy_above_hull_meV_per_atom": 0, "magnetic_order": "ferromagnetic", "kind_of_order_is_decided_in_this_method": false}, "notes_on_the_results": {"notes": ["The plasma frequency is 0.95 eV at 20° from the normal to the bc plane, 0.70 at 14° from [1−1−1] and 0.46 at 20° from [01−1], with a root mean square of 0.73.", "The resistivity times λ is 57.0 × 10⁻¹⁶ Ω m² at 25° from the normal to the bc plane, 92.8 at 15° from [1−1−1] and 177 at 22° from [01−1], with a harmonic mean of 88.3.", "The mean plasma frequency is 0.01 eV for the majority spin and 0.73 eV for the minority spin, which add in squares. In these sums the two spins have 0.00 and 0.32 states per eV and atom. With one relaxation time, the current's spin polarisation is 100%, in favour of the minority spin.", "The remaining notes are on the crystal's structure and ground state.", "The crystal's relaxation began in space group P1 with 21 atoms in the primitive cell, and ended within 0.03 Å of the higher symmetry of space group P-1.", "The magnetic order is undecided, since the lowest states are too close to rank with confidence.", "The ground state's Fermi level lies about 0.2 eV below a gap of about 1.6 eV, with 1 hole between them for every 21 atoms. A functional without exact exchange, or a high symmetry, can spread out a carrier that the real crystal traps."]}, "run_times": {"this_property": ["r²SCAN single point with band energies, 6 runs (21 atoms, 432 k-points, spin-polarised): from 95 s (bands at 320 k-points) to 5.0 min (bands at 163 k-points) on 16 vCPUs, summing to 19 min.", "BoltzTraP2, band interpolation and Boltzmann transport, 3 runs (21 atoms): from 4 s (6 bands, 163 irreducible k-points) to 11 s (7 bands, 1,236 irreducible k-points) on 4 vCPUs (Intel Xeon), summing to 19 s.", "Together these used 5.0 vCPU-hours."]}}